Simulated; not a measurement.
{"formula": "Ti2V2Pd", "space_group": "I4/mmm", "property": "plasma frequency and Fermi velocity", "method": {"name": "r²SCAN", "program": "The DFT code and BoltzTraP2 26.3.1", "known_error": "In our tests on 28 metals, its plasma frequencies missed the measured ones by 13% in the median and were mostly too high, most of all in the magnets Fe and FeSn, at 1.7 and 2.6 times the measured."}, "notes": ["BoltzTraP2 interpolated the bands from 244 irreducible k-points. The sums over the Fermi surface are at 300 K, without spin–orbit coupling. The plasma frequency is Drude's, unscreened. All electrons are taken to have one mean free path λ, which isn't calculated. Correlations that make electrons heavier are left out."], "values": {"plasma_frequency_eV": 4.1, "rms_fermi_velocity_1e5_m_per_s": 3.27, "resistivity_times_mean_free_path_1e-16_ohm_m2": 9.84, "lowest_plasma_frequency_eV": 2.53, "highest_plasma_frequency_eV": 4.7, "resistivity_times_mean_free_path_along_best_axis_1e-16_ohm_m2": 7.63, "resistivity_times_mean_free_path_along_worst_axis_1e-16_ohm_m2": 23.5}, "structure": {"cell": {"a": 3.076, "c": 15.589}, "sites": [["Ti", "4e", 0, 0, 0.3936], ["V", "4e", 0, 0, 0.2065], ["Pd", "2a", 0, 0, 0]], "relaxed_in": "r²SCAN", "starting_structure": "a guess, made by putting other elements into another crystal's structure, and relaxing or resizing it with learned potentials"}, "ground_state": {"method": "r²SCAN", "program": "dft", "energy_above_hull_meV_per_atom": 0, "magnetic_order": "none"}, "notes_on_the_results": {"notes": ["The plasma frequency is 4.70 eV in the ab plane and 2.53 along c, with a root mean square of 4.10. On their own k-mesh, these sums have 0.89 states per eV and atom at the Fermi level.", "The resistivity times λ is 7.63 × 10⁻¹⁶ Ω m² in the ab plane and 23.5 along c, with a harmonic mean of 9.84."]}, "run_times": {"this_property": ["r²SCAN single point with band energies, 3 runs (5 atoms, 675 k-points): from 10 s (bands at 108 k-points) to 14 s (bands at 320 k-points) on 4 vCPUs (AMD EPYC), summing to 38 s.", "BoltzTraP2, band interpolation and Boltzmann transport, 2 runs (5 atoms): 3 s (5 bands, 108 irreducible k-points) and 4 s (6 bands, 244 irreducible k-points) on 4 vCPUs (Intel Xeon).", "Together these used 3.0 vCPU-minutes."]}}